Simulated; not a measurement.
{"property": "local vibrational modes of a defect", "host": "rutile SnO₂", "formula": "SnO2", "defect": "an interstitial H", "symbol": "H_i", "charge": "+1", "space_group_of_the_host": "P4_2/mnm", "series": ["Local modes of an interstitial atom in rutile SnO₂", "Local modes of H_i in rutile SnO₂, by charge", "Local modes of H_i(+1) across hosts"], "method": "Every value is calculated by DFT, and not measured, in the plane-wave PAW program VASP 6.6.1, and is in the meta-GGA r²SCAN unless it's under another method's name. The cell has 72 sites, on the lattice of r²SCAN in our DFT code, with one mean-value k-point, a cutoff of 500 eV and the PAW files H_GW, O_GW_new and Sn_d. Its charge has a uniform background, and its forces no correction for that. Each run began with a rough one in PBEsol, from neutral atoms, whose mismatch in charge can set off a BRMIX warning there. The form and spin that it starts from were the lowest at this charge in HSE06, in a search of many sites, shapes and spins in our DFT code, on an earlier build, in which this charge is stable for some Fermi levels. That leaves out states whose carrier spreads into the host's bands. Such a search misses a lower form in about 4% of cases. r²SCAN relaxed that start, and moved the light atom (H#1) by ±0.02 Å along three axes. The other force constants began as the perfect supercell's in r²SCAN, with guessed springs for new bonds. Those that a local mode needs were then calculated, by further moves along it, until at least 95% of it lay along calculated moves. That analysis is by our own code. To compare methods, the screened hybrid HSE06 and the GGAs PBEsol and RPBE were each set to relax the defect in that cell, and to move it there along the highest of those modes, up to three (only the highest of a degenerate set), allowing for a small change in their shape. All keep that one lattice. Each method's own would change its values. A stretch's anharmonic levels solve Schrödinger's equation on r²SCAN's curve along that mode alone. That leaves out its coupling to bends, rotation and the neighbours' own motion, which matters most for H between two atoms or in a strong hydrogen bond. There is no dispersion term, spin–orbit coupling, temperature or zero-point expansion of the lattice.", "lab_check": "For modes of H, r²SCAN passed a check against 43 measured lines, mostly stretches, in Si, Ge, III–V and II–VI compounds and oxides. Taking the anharmonic fundamental where one is given, it was 3.3% off on average and 12% at worst, and its changes between defects in one host were 15% off, with the right sign in all 61 that were over 3%. Ten of those stretches have only a harmonic value, which was 5% too high on average. With the same anharmonic shifts, HSE06 was about 4% off (mostly too high), PBEsol 6% (mostly too low) and RPBE 3%. Over both H and heavier atoms, 45 isotope shifts were 4.6% off. Most of the measured lines were read in abstracts, reviews and tables, and no mode in a gap of the host's bands was among them.", "known_error": "In 95 defects in oxides, nitrides and other crystals with wide gaps, a cell of about twice this size changed local modes by 0.5% on average and 2.6% at most, but for one that relaxed otherwise. A 2×2×2 k-mesh changed those of about 120 defects by 0.2% on average and 3% at most. Harder PAW files at 950 eV changed 115 defects' modes by 0.5% on average and 7% at most. Moving every atom changed three defects' by at most 0.2%. A mode near a band's edge can count as local in one cell and not in another, and one can be missed if it's weakly localised, above all in a gap, or if it lies mostly on a displaced neighbour. Under 1,000 cm⁻¹ HSE06's values, which come from its forces, are now and then rough. ", "definitions": "A local mode here lies outside the perfect crystal's phonon bands (over 1% above their top, or in a gap and 2.5% clear of them), and has at least 30% of its kinetic energy on the light atoms and their neighbours. The defect's other atoms may have modes of their own, which are given apart, and only where they were calculated and lie over 2% above the bands. The point group is that of the atoms within about 3 Å of the defect, to 0.05 Å. Modes that it makes degenerate are given as one, at their mean, since the cell's shape and its k-points can split them, and can lower the point group too. Wavenumbers are harmonic unless they're called anharmonic, and are for each element's commonest isotope. Whether a mode shows in infrared absorption or Raman scattering isn't calculated. A light atom's force constants and own wavenumbers are with every other atom held, along its three principal axes, and aren't lines of a spectrum. Its quartiles are those of the wavenumbers among which its kinetic energy along that axis is shared once all atoms move. Inside the host's bands these are rough, since they rest mostly on the perfect crystal's force constants, and are no sharp lines. A small v is a vacancy.", "notes": ["The perfect host's force constants were calculated with the PAW file Sn_d_GW in place of Sn_d."], "structure_in_r²SCAN": {"shape": "One H lies between the sites, with 1 O at 0.99 Å.", "point_group": "Cs", "atoms_Å": {"H#1": "0.000 0.000 0.000", "O#2": "0.618 -0.770 0.000", "O#3": "-1.001 1.794 0.000"}, "largest_force_left_eV/Å": 0.004}, "electrons_in_r²SCAN": {"net_spin_μB": 0, "least_gap_within_one_spin_at_the_k_point_eV": 3.04, "energies_of_other_net_spins_above_it_unrelaxed_eV": {"2 μB": 3.01}}, "top_of_the_host's_phonon_bands_in_r²SCAN": "774 cm⁻¹, from the force constants of a perfect cell of 120 sites. Those lack the long-range field of the longest longitudinal optical waves, which may lie higher, or in a gap. Without that field a gap among the optical bands can also close, and a mode in it then isn't listed.", "local_modes": [{"r²SCAN_wavenumber_cm⁻¹": 3359, "degeneracy": 1, "lies": "334% above the host's phonon bands", "motion": "It mainly stretches O#2–H#1.", "shares_of_its_kinetic_energy": {"H#1": 0.94, "O#2": 0.06}, "moves_for_a_longest_of_1": {"H#1": "-0.65 0.76 0.00", "O#2": "0.04 -0.05 0.00"}, "changes_of_bonds_with_those_moves": {"H#1–O#2": 1.06}, "direction_of_H#1's_move": "90° from the c axis", "isotopes_in_r²SCAN": [{"change": "D in place of H at H#1", "wavenumber_cm⁻¹": 2446, "shift_cm⁻¹": -913.6, "ratio_of_H's_to_D's": 1.374}, {"change": "¹⁸O in place of ¹⁶O at O#2", "wavenumber_cm⁻¹": 3348, "shift_cm⁻¹": -11.0}], "anharmonic_in_r²SCAN": {"fundamental_cm⁻¹": "not given, as the stretch pulls on the neighbours too hard for one coordinate to describe it, which makes its harmonic value rough too", "change_in_O#2–H#1_in_Å_and_energy_in_eV": ["-0.262 2.853", "-0.131 0.477", "0.000 0.000", "0.131 0.244", "0.262 0.708", "0.393 1.155", "0.524 1.488"]}, "by_method_cm⁻¹": {"r²SCAN": 3359, "HSE06": 3463, "PBEsol": 3029, "RPBE": 3110}, "methods'_range_as_%_of_their_mean": 13.4}, {"r²SCAN_wavenumber_cm⁻¹": 1170, "degeneracy": 1, "lies": "51% above the host's phonon bands", "motion": "H#1 moves across its bond to O#2: a bend, or wag.", "shares_of_its_kinetic_energy": {"H#1": 0.96, "O#2": 0.03}, "moves_for_a_longest_of_1": {"H#1": "0.77 0.64 0.00"}, "direction_of_H#1's_move": "90° from the c axis", "isotopes_in_r²SCAN": [{"change": "D in place of H at H#1", "wavenumber_cm⁻¹": 850, "shift_cm⁻¹": -319.8, "ratio_of_H's_to_D's": 1.376}, {"change": "¹⁸O in place of ¹⁶O at O#2", "wavenumber_cm⁻¹": 1168, "shift_cm⁻¹": -1.9}], "by_method_cm⁻¹": {"r²SCAN": 1170, "HSE06": 1166, "PBEsol": 1166, "RPBE": 1183}, "methods'_range_as_%_of_their_mean": 1.5}, {"r²SCAN_wavenumber_cm⁻¹": 868, "degeneracy": 1, "lies": "12% above the host's phonon bands", "motion": "H#1 moves across its bond to O#2: a bend, or wag.", "shares_of_its_kinetic_energy": {"H#1": 0.87, "O#2": 0.09}, "moves_for_a_longest_of_1": {"H#1": "0.00 0.00 -1.00", "O#2": "0.00 0.00 0.08"}, "direction_of_H#1's_move": "0° from the c axis", "isotopes_in_r²SCAN": [{"change": "D in place of H at H#1", "no_value": "It then mixes with other modes, or no longer counts as local."}, {"change": "¹⁸O in place of ¹⁶O at O#2", "wavenumber_cm⁻¹": 863, "shift_cm⁻¹": -4.4}], "by_method_cm⁻¹": {"r²SCAN": 868, "HSE06": 881, "PBEsol": 886, "RPBE": 914}, "methods'_range_as_%_of_their_mean": 5.2}], "light_atoms_in_r²SCAN": [{"atom": "H#1", "neighbours_Å": {"O#2": 0.987}, "nearest_N_O_or_F_that_it_faces": "O#3, at 2.06 Å from it and 3.03 Å from O#2, with an angle of 170° at the H", "principal_axes": [{"axis": "-0.65 0.76 0.00", "force_constant_eV/Å²": 39.4, "own_wavenumber_cm⁻¹": 3260, "quartiles_cm⁻¹": [3360, 3360, 3360]}, {"axis": "0.76 0.65 0.00", "force_constant_eV/Å²": 4.91, "own_wavenumber_cm⁻¹": 1151, "quartiles_cm⁻¹": [1170, 1170, 1170]}, {"axis": "0.00 0.00 1.00", "force_constant_eV/Å²": 2.51, "own_wavenumber_cm⁻¹": 823, "quartiles_cm⁻¹": [870, 870, 870]}], "harmonic_zero_point_energy_saved_by_D_meV": 92}], "bonds_by_method_Å": {"H#1–O#2": {"r²SCAN": 0.987, "HSE06": 0.982, "PBEsol": 1.013, "RPBE": 1.002}, "H#1···O#3": {"r²SCAN": 2.055, "HSE06": 2.084, "PBEsol": 1.902, "RPBE": 1.867}}, "host_crystal": {"primitive_cell_Å": ["0.0000 0.0000 3.2007", "4.7596 0.0000 0.0000", "0.0000 4.7596 0.0000"], "supercell_matrices": {"72 sites": [[-3, 0, 0], [1, -2, 0], [0, 1, 2]]}}, "run_times": ["r²SCAN relaxation, force constants and local modes, in VASP, in the small cell (73 atoms): 1,764 s on 16 vCPUs (Intel Xeon).", "HSE06 relaxation and displacements, in VASP, in the small cell (73 atoms): 1,857 s on 32 vCPUs (AMD EPYC).", "PBEsol relaxation and displacements, in VASP, in the small cell (73 atoms): 586 s on 16 vCPUs (AMD EPYC).", "RPBE relaxation and displacements, in VASP, in the small cell (73 atoms): 519 s on 16 vCPUs (AMD EPYC).", "r²SCAN single point at another spin, in VASP, in the small cell (73 atoms): 153 s on 16 vCPUs (AMD EPYC)."]}